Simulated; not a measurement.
{"formula": "Sc2PtGe2", "space_group": "C2/m", "property": "magnetic ground state among collinear orders", "method": {"name": "r²SCAN", "program": "dft", "known_error": "On metals with no moment on V to Ni or in an f shell in our tests, it told rightly whether a magnet has a net moment or is an antiferromagnet in 4 of 7, gave moments to 7 of 18 that have no magnetic order, and made weak magnets' moments several times too large. Its competing phases and elements may have used any of our builds. Put on one zero, their energies agreed within 0.13 meV per atom in nine of ten, but about one magnetic run in fifty ended in another state."}, "notes": ["The moments are spins alone, and a site's is that within a sphere whose radius is about 0.4 of its atom's shortest bond.", "A label such as Sc2 counts that element's sites, in the structure's order.", "The values with spin–orbit coupling rest on a further run, with no atom moved and the spins started along c. All the others leave it out.", "The polarisation is averaged over about 0.1 eV."], "caution": "Some of these results are doubtful; see the notes after them.", "structure": {"cell": {"a": 9.974, "b": 4.168, "c": 9.803, "beta": 116.34}, "sites": [["Sc", "4i", 0.0056, 0, 0.3249], ["Sc", "4i", 0.1828, 0, 0.1108], ["Pt", "4i", 0.278, 0, 0.6674], ["Ge", "4i", 0.3597, 0, 0.4435], ["Ge", "4i", 0.4653, 0, 0.1112]], "relaxed_in": "r²SCAN", "starting_structure": "a guess, made by putting other elements into a structure that a learned potential had relaxed, and scaling its cell"}, "values": {"magnetic_order": "ferromagnetic", "kind_of_order_is_decided_in_this_method": false, "net_moment_μB_per_formula_unit": 0.24, "magnetisation_T": 0.031, "site_moments_μB": {"Sc2": 0.1}, "spin_polarisation_at_fermi_level_percent": 21, "with_spin_orbit": {"net_spin_moment_μB_per_formula_unit": 0.21}, "without_it_on_the_same_k_points": {"net_spin_moment_μB_per_formula_unit": 0.28}, "list_of_orders": [{"order": "parallel spins", "energy_meV_per_magnetic_atom": 0}, {"order": "no moments", "energy_meV_per_magnetic_atom": 1.2}]}, "ground_state": {"method": "r²SCAN", "program": "dft", "energy_above_hull_meV_per_atom": 31}, "notes_on_the_results": {"notes": ["By their coarse meshes of k-points, the list's energies can be several meV off.", "The magnetic order is undecided, since the lowest states are too close to rank with confidence. The values are for one of them. DFT often gives a metal weak moments that the real one lacks, so this one's may not be real.", "This is the lowest state found from seven collinear starts. The list's distances and energies, per magnetic atom, are from rougher runs with fewer k-points, on the structure relaxed from parallel spins. With the full k-points, and relaxed only where that promised a gain, the best other state lies 1.0 meV per magnetic atom higher. The atoms that count as magnetic here are half of the Sc."]}}